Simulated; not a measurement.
{"formula": "Nb12PdIn3", "space_group": "Pmmm", "property": "plasma frequency and Fermi velocity", "method": {"name": "r²SCAN", "program": "The DFT code and BoltzTraP2 26.3.1", "known_error": "In our tests on 28 metals, its plasma frequencies missed the measured ones by 13% in the median and were mostly too high, most of all in the magnets Fe and FeSn, at 1.7 and 2.6 times the measured."}, "notes": ["BoltzTraP2 interpolated the bands from 2197 irreducible k-points. The sums over the Fermi surface are at 300 K, without spin–orbit coupling. The plasma frequency is Drude's, unscreened. All electrons are taken to have one mean free path λ, which isn't calculated. Correlations that make electrons heavier are left out."], "structure": {"cell": {"a": 5.254, "b": 5.268, "c": 10.597}, "sites": [["Nb", "2m", 0, 0.257, 0], ["Nb", "2n", 0, 0.244, 0.5], ["Nb", "2s", 0.5, 0, 0.1167], ["Nb", "2s", 0.5, 0, 0.37], ["Nb", "4x", 0.2539, 0.5, 0.2442], ["Pd", "1f", 0.5, 0.5, 0], ["In", "1h", 0.5, 0.5, 0.5], ["In", "2q", 0, 0, 0.2501]], "relaxed_in": "r²SCAN", "starting_structure": "a guess, made by putting other elements into a known structure and scaling its cell"}, "values": {"plasma_frequency_eV": 2.6, "rms_fermi_velocity_1e5_m_per_s": 1.89, "resistivity_times_mean_free_path_1e-16_ohm_m2": 15.5, "lowest_plasma_frequency_eV": 1.98, "highest_plasma_frequency_eV": 3.05, "resistivity_times_mean_free_path_along_best_axis_1e-16_ohm_m2": 11.6, "resistivity_times_mean_free_path_along_worst_axis_1e-16_ohm_m2": 23.6}, "ground_state": {"method": "r²SCAN", "program": "dft", "energy_above_hull_meV_per_atom": 46, "magnetic_order": "none"}, "notes_on_the_results": {"notes": ["The plasma frequency is 3.05 eV along b, 2.65 along a and 1.98 along c, with a root mean square of 2.60. On their own k-mesh, these sums have 1.32 states per eV and atom at the Fermi level.", "The resistivity times λ is 11.6 × 10⁻¹⁶ Ω m² along b, 15.3 along a and 23.6 along c, with a harmonic mean of 15.5."]}, "run_times": {"this_property": ["r²SCAN single point with band energies, 11 runs (16 atoms, 168 k-points): from 17 s (bands at 60 k-points) to 75 s (bands at 320 k-points) on 16 vCPUs, summing to 7.3 min.", "BoltzTraP2, band interpolation and Boltzmann transport, 5 runs (16 atoms, 12 bands): from 3 s (60 irreducible k-points) to 28 s (2,197 irreducible k-points) on 4 vCPUs (AMD EPYC), summing to 44 s.", "Together these used 2.0 vCPU-hours."]}}